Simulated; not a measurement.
{"series": "Selective deposition: HfI₄ [hafnium tetraiodide] on a layer of AcOH [acetic acid] on each surface", "what_changes": "the surface", "about": "These values are gathered from the members' own records, and the series may have further members that aren't given here. A pair of members is compared in the methods that have both. The methods disagree on it if two put it in opposite orders, each by more than any stated margin, and it's otherwise too close to tell if one is within that margin. Signs are counted likewise. A percentage is null where the mean size is within the margin. Agreement between methods doesn't show that they're right.", "quantities": [{"quantity": "the whole precursor's adsorption energy on the full layer, in eV", "methods_and_checks": ["Plane-wave PAW DFT on slabs in the DFT code. Learned potentials proposed the structures, r²SCAN+rVV10 converged them, and any other method is a single point on those. Energies have no zero-point terms. Each member has the fastest of its searched reactions, by transition-state theory at 250 °C and 10 Pa, so the sort can change along the series. A product can fall back until its by-product leaves, or until a further step uses it up, which is assumed to take a second. An H atom that splits off an arriving molecule on a metal is assumed not to return. The layer is one packing in a small periodic cell, on an ideal slab, and a missing molecule repeats in every cell. A real layer has a range of gaps, and boundaries and dirt, and can spread aside to make room. A co-reactant can also change it, as by hydrolysing a silane's remaining ligands. So these numbers don't say whether a real film grows. No barrier in a layer has been checked against a measurement. Forty cases on layers were searched again, from another seed and with twice the effort. In r²SCAN+rVV10, 76 bound states moved by 0.06 eV on average (5% of the binding), and three were lower by 0.2 to 0.9 eV. 126 reactions' tops moved by 0.15 eV (13% of their mean distance from the gas's level): 12 were lower by 0.2 to 1.3 eV, and 14 higher by 0.2 to 1.0. So the fastest rate at 250 °C moved over a hundredfold on 17 of 75 faces. Both searches share their potentials and their rules for sites, and can miss the same path. These are calculated steps on ideal slabs, and no forecast of whether or where a film grows, even where the methods agree. A rule that we built on such steps called 22 of 50 published cases of selective deposition rightly (44%), where always saying “no selectivity” gets 25."], "members": [{"member": "amorphous HfO₂ with 6.7 OH per nm²", "r²SCAN+rVV10": -1.68, "rev-vdW-DF2": -1.45, "optB88-vdW": -1.67, "HSE06-D3(BJ)": -1.92, "ωB97M-V": -1.87}, {"member": "amorphous SiO₂ with 4.1 OH per nm²", "r²SCAN+rVV10": -1.51, "rev-vdW-DF2": -1.22, "optB88-vdW": -1.5, "HSE06-D3(BJ)": -1.72, "ωB97M-V": -1.71}, {"member": "amorphous Si₃N₄ with 4.3 NH₂ and 4.3 NH per nm²", "r²SCAN+rVV10": -1.4, "rev-vdW-DF2": -1.05, "optB88-vdW": -1.33, "HSE06-D3(BJ)": -1.61, "ωB97M-V": -1.7}, {"member": "bare Cu(111)", "r²SCAN+rVV10": -0.45, "rev-vdW-DF2": -0.38, "optB88-vdW": -0.58}, {"member": "bare Ru(0001)", "r²SCAN+rVV10": -0.48, "rev-vdW-DF2": -0.42, "optB88-vdW": -0.62}]}, {"quantity": "the energy of the fastest reaction's top on the full layer, from the reactants, in eV", "methods_and_checks": ["Plane-wave PAW DFT on slabs in the DFT code. Learned potentials proposed the structures, r²SCAN+rVV10 converged them, and any other method is a single point on those. Energies have no zero-point terms. Each member has the fastest of its searched reactions, by transition-state theory at 250 °C and 10 Pa, so the sort can change along the series. A product can fall back until its by-product leaves, or until a further step uses it up, which is assumed to take a second. An H atom that splits off an arriving molecule on a metal is assumed not to return. The layer is one packing in a small periodic cell, on an ideal slab, and a missing molecule repeats in every cell. A real layer has a range of gaps, and boundaries and dirt, and can spread aside to make room. A co-reactant can also change it, as by hydrolysing a silane's remaining ligands. So these numbers don't say whether a real film grows. No barrier in a layer has been checked against a measurement. Forty cases on layers were searched again, from another seed and with twice the effort. In r²SCAN+rVV10, 76 bound states moved by 0.06 eV on average (5% of the binding), and three were lower by 0.2 to 0.9 eV. 126 reactions' tops moved by 0.15 eV (13% of their mean distance from the gas's level): 12 were lower by 0.2 to 1.3 eV, and 14 higher by 0.2 to 1.0. So the fastest rate at 250 °C moved over a hundredfold on 17 of 75 faces. Both searches share their potentials and their rules for sites, and can miss the same path. These are calculated steps on ideal slabs, and no forecast of whether or where a film grows, even where the methods agree. A rule that we built on such steps called 22 of 50 published cases of selective deposition rightly (44%), where always saying “no selectivity” gets 25."], "members": [{"member": "amorphous HfO₂ with 6.7 OH per nm²", "note": "The layer leaves no site for exchange of its I with the face's O–H. The clean face's reaction HfI₄ → HfI₃* + I* wasn't searched here. The products of an attack at the O that anchors the inhibitor, with a ligand going to the face's Hf didn't keep their bonds as DFT relaxed them."}, {"member": "amorphous SiO₂ with 4.1 OH per nm²", "note": "O–H* + HfI₄ → O–HfI₃* + HI.", "r²SCAN+rVV10": -0.82, "rev-vdW-DF2": -0.41, "optB88-vdW": -0.75, "HSE06-D3(BJ)": -0.88, "ωB97M-V": -1.0}, {"member": "amorphous Si₃N₄ with 4.3 NH₂ and 4.3 NH per nm²", "note": "N–H* + HfI₄ → N–HfI₃* + HI.", "r²SCAN+rVV10": 0.36, "rev-vdW-DF2": 0.69, "optB88-vdW": 0.38, "HSE06-D3(BJ)": 0.08, "ωB97M-V": 0.0}, {"member": "bare Cu(111)", "note": "[C₂H₃O₂]* + HfI₄ → I* + [C₂H₃O₂]HfI₃*, where the inhibitor's group is in square brackets. Its top is a constrained structure, and no saddle. Its product has no bond to the surface, and may desorb.", "r²SCAN+rVV10": -0.24, "rev-vdW-DF2": -0.16, "optB88-vdW": -0.39}, {"member": "bare Ru(0001)", "note": "HfI₄ → HfI₃* + I*. Its top is a constrained structure, and no saddle. Somewhere on its path inhibitors have moved across the face, with no barrier calculated for that.", "r²SCAN+rVV10": 0.48, "rev-vdW-DF2": 0.92, "optB88-vdW": 0.62}]}, {"quantity": "the whole precursor's adsorption energy on the layer with one molecule missing, in eV", "methods_and_checks": ["Plane-wave PAW DFT on slabs in the DFT code. Learned potentials proposed the structures, r²SCAN+rVV10 converged them, and any other method is a single point on those. Energies have no zero-point terms. Each member has the fastest of its searched reactions, by transition-state theory at 250 °C and 10 Pa, so the sort can change along the series. A product can fall back until its by-product leaves, or until a further step uses it up, which is assumed to take a second. An H atom that splits off an arriving molecule on a metal is assumed not to return. The layer is one packing in a small periodic cell, on an ideal slab, and a missing molecule repeats in every cell. A real layer has a range of gaps, and boundaries and dirt, and can spread aside to make room. A co-reactant can also change it, as by hydrolysing a silane's remaining ligands. So these numbers don't say whether a real film grows. No barrier in a layer has been checked against a measurement. Forty cases on layers were searched again, from another seed and with twice the effort. In r²SCAN+rVV10, 76 bound states moved by 0.06 eV on average (5% of the binding), and three were lower by 0.2 to 0.9 eV. 126 reactions' tops moved by 0.15 eV (13% of their mean distance from the gas's level): 12 were lower by 0.2 to 1.3 eV, and 14 higher by 0.2 to 1.0. So the fastest rate at 250 °C moved over a hundredfold on 17 of 75 faces. Both searches share their potentials and their rules for sites, and can miss the same path. These are calculated steps on ideal slabs, and no forecast of whether or where a film grows, even where the methods agree. A rule that we built on such steps called 22 of 50 published cases of selective deposition rightly (44%), where always saying “no selectivity” gets 25."], "members": [{"member": "amorphous HfO₂ with 6.7 OH per nm²", "r²SCAN+rVV10": -1.61, "rev-vdW-DF2": -1.24, "optB88-vdW": -1.53, "HSE06-D3(BJ)": -1.88, "ωB97M-V": -1.97}, {"member": "amorphous SiO₂ with 4.1 OH per nm²", "r²SCAN+rVV10": -1.39, "rev-vdW-DF2": -1.11, "optB88-vdW": -1.37, "HSE06-D3(BJ)": -1.59, "ωB97M-V": -1.58}, {"member": "amorphous Si₃N₄ with 4.3 NH₂ and 4.3 NH per nm²", "r²SCAN+rVV10": -1.84, "rev-vdW-DF2": -1.44, "optB88-vdW": -1.77, "HSE06-D3(BJ)": -2.25, "ωB97M-V": -2.25}, {"member": "bare Cu(111)", "r²SCAN+rVV10": -0.73, "rev-vdW-DF2": -0.58, "optB88-vdW": -0.84}, {"member": "bare Ru(0001)", "r²SCAN+rVV10": -0.46, "rev-vdW-DF2": -0.4, "optB88-vdW": -0.59}]}, {"quantity": "the energy of the fastest reaction's top on the layer with one molecule missing, from the reactants, in eV", "methods_and_checks": ["Plane-wave PAW DFT on slabs in the DFT code. Learned potentials proposed the structures, r²SCAN+rVV10 converged them, and any other method is a single point on those. Energies have no zero-point terms. Each member has the fastest of its searched reactions, by transition-state theory at 250 °C and 10 Pa, so the sort can change along the series. A product can fall back until its by-product leaves, or until a further step uses it up, which is assumed to take a second. An H atom that splits off an arriving molecule on a metal is assumed not to return. The layer is one packing in a small periodic cell, on an ideal slab, and a missing molecule repeats in every cell. A real layer has a range of gaps, and boundaries and dirt, and can spread aside to make room. A co-reactant can also change it, as by hydrolysing a silane's remaining ligands. So these numbers don't say whether a real film grows. No barrier in a layer has been checked against a measurement. Forty cases on layers were searched again, from another seed and with twice the effort. In r²SCAN+rVV10, 76 bound states moved by 0.06 eV on average (5% of the binding), and three were lower by 0.2 to 0.9 eV. 126 reactions' tops moved by 0.15 eV (13% of their mean distance from the gas's level): 12 were lower by 0.2 to 1.3 eV, and 14 higher by 0.2 to 1.0. So the fastest rate at 250 °C moved over a hundredfold on 17 of 75 faces. Both searches share their potentials and their rules for sites, and can miss the same path. These are calculated steps on ideal slabs, and no forecast of whether or where a film grows, even where the methods agree. A rule that we built on such steps called 22 of 50 published cases of selective deposition rightly (44%), where always saying “no selectivity” gets 25."], "members": [{"member": "amorphous HfO₂ with 6.7 OH per nm²", "note": "O–H* + HfI₄ → O–HfI₃* + HI. Its top is a constrained structure, and no saddle. Somewhere on its path other bonds changed too, or an inhibitor was pushed up.", "r²SCAN+rVV10": 0.29, "rev-vdW-DF2": 0.59, "optB88-vdW": 0.34, "HSE06-D3(BJ)": -0.15, "ωB97M-V": 0.04}, {"member": "amorphous SiO₂ with 4.1 OH per nm²", "note": "O–H* + HfI₄ → O–HfI₃* + HI.", "r²SCAN+rVV10": -0.79, "rev-vdW-DF2": -0.62, "optB88-vdW": -0.9, "HSE06-D3(BJ)": -1.0, "ωB97M-V": -0.83}, {"member": "amorphous Si₃N₄ with 4.3 NH₂ and 4.3 NH per nm²", "note": "N–H* + HfI₄ → N–HfI₃* + HI.", "r²SCAN+rVV10": -0.14, "rev-vdW-DF2": 0.16, "optB88-vdW": -0.16, "HSE06-D3(BJ)": -0.49, "ωB97M-V": -0.43}, {"member": "bare Cu(111)", "note": "HfI₄ → HfI₃* + I*. Its top is a constrained structure, and no saddle. Somewhere on its path inhibitors have moved across the face, with no barrier calculated for that.", "r²SCAN+rVV10": -0.18, "rev-vdW-DF2": 0.23, "optB88-vdW": 0.0}, {"member": "bare Ru(0001)", "note": "HfI₄ → HfI₃* + I*. Its top is a constrained structure, and no saddle.", "r²SCAN+rVV10": -0.04, "rev-vdW-DF2": 0.31, "optB88-vdW": 0.15}]}]}